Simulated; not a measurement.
{"material": "I4/mmm WSi₂(110) on Pnma BaCu₂S₂(001)", "family": "metals on semiconductors and insulators", "design": {"substrate": "BaCu2S2", "film": "WSi2", "fit": 1}, "method": "One abrupt interface between two stoichiometric slabs in vacuum, at 0 K, with the film strained to the substrate. Each crystal was relaxed beforehand in r²SCAN+rVV10 in VASP. The learned potential PET-MAD ranked its faces and endings, and with D3 chose the arrangement, and but for a ferromagnet set the film's thinning and inner displacements and each slab's far face, which DFT holds as they are. r²SCAN+rVV10 in our DFT code (PAW, 480 eV, dipole correction) relaxed up to 6 Å on each side of the interface, and the same atoms of each slab alone, for up to three pairs of endings. The values are those of the pair with the highest work of separation less what its two cuts cost in the potential. Band edges are those of the unstrained bulk crystals in HSE06, plus any spin–orbit shift from r²SCAN in VASP, lined up by the atoms' potentials in each slab's middle, and followed to the interface along any field there.", "check_against_measurements": {"summary": "The barriers were compared with published measurements on 249 pairs, whatever face was measured and with a pair's two barriers related by its measured gap, and were 0.45 eV off for electrons and 0.53 for holes (root mean square), with the largest misses on wide gaps. Their differences between two substrates under one metal beat predicting none, though for electrons only narrowly without the gaps of over 5 eV, but those between two metals on one substrate didn't: they were 0.44 eV off against 0.38, though 70% of those measured at 0.2 eV or more had the right sign. The works were compared with those of 62 pairs, mostly from liquid drops on ceramics or glass and then raised by 28% (the median by which the solid metals' calculated surface energies exceed their liquids' measured surface tensions), and were 0.76 J/m² too high on average, most of all on nitrides, SiC and diamond, and their differences were worse than predicting none (1.04 against 0.54 J/m²). The dipole is unchecked. Where two metals' barriers were calculated to differ by 0.65 eV or more, the measured difference was typically a third of that, so a ranking of metals is the calculation's, and may not hold in real contacts. The 25 electron barriers that were calculated at 0.6 eV or less, with 1.5 eV or more for holes, were 0.5 eV too low on average. About a fifth of the library was added after this comparison: most of its magnets, ordered alloys and semimetals, every crystal of over 24 atoms, and those with Pr, Nd or a noble gas. Eleven electron barriers with those metals, seven of them Cr's, were then 0.77 eV off, or 0.43 without Cr on BN, which was 2.2 eV too low. Three more were stopped unfinished.", "properties": {"electron barrier": {"bar": "missed, with an error in a change of substrate of 0.63 eV, against a bar of 0.40 and 1.31 for predicting no change", "least_change_taken_as_resolved": "0.65 eV"}, "hole barrier": {"bar": "missed, with an error in a change of substrate of 0.80 eV, against a bar of 0.40 and 1.71 for predicting no change", "least_change_taken_as_resolved": "0.8 eV"}}, "failed": {"a barrier's change between two metals on one substrate": "an error of 0.44 eV, against a bar of 0.40 and 0.38 for predicting no change", "work of separation": "an error in a change of 1.04 J/m², against a bar of 0.45 and 0.54 for predicting no change"}}, "warnings": ["Nothing tests whether the two crystals would react, or whether this interface could be grown. Other faces, endings or oxygen contents can give very different values."], "caution": "Some of these results are doubtful; see the notes after them.", "substrate": {"formula": "BaCu2S2", "space_group": "Pnma", "lattice_lengths_A": [9.189, 4.003, 10.32], "face": "(001)", "cells_in_the_ending": 1, "outer_planes_before_relaxing": "Cu, CuS at 0.7 Å, CuS at 1.6 Å, Cu at 2.3 Å", "hse06_gap_eV": 2.03, "spin_orbit_coupling_included": true, "bare_ionisation_energy_eV": 5.6, "bare_electron_affinity_eV": 3.57}, "film": {"formula": "WSi2", "space_group": "I4/mmm", "lattice_lengths_A": [3.204, 3.204, 7.795], "face": "(110)", "cells_in_the_ending": 1, "outer_planes_before_relaxing": "WSi₂, WSi₂ at 2.3 Å", "bare_work_function_eV": 4.3}, "fit": "4 cells of WSi₂(110) on 2 of BaCu₂S₂(001), with [3-3-1] along [010], in 73.6 Å² and 172 atoms; the film is strained by +2.4% and +1.7% in the plane and −0.4% along its normal", "values": {"electron_barrier_eV": 1.38, "hole_barrier_eV": 0.65, "work_of_separation_J_per_m2": 2.15, "shortest_distance_across_A": 2.23, "interface_dipole_eV": -0.65}, "standard_errors": {"electron_barrier_eV": 0.2, "hole_barrier_eV": 0.2}, "definitions": {"electron_barrier_eV": "The substrate's conduction edge less the Fermi level.", "hole_barrier_eV": "The Fermi level less the substrate's valence edge.", "work_of_separation_J_per_m2": "The energy to part the interface into two relaxed slabs, with the film still strained.", "shortest_distance_across_A": "The shortest distance between an atom of the substrate and one of the film.", "interface_dipole_eV": "How far joining raises the film's levels against the substrate's, from where a common vacuum level puts them.", "standard_errors": "Rough allowances for tied endings, a field in a slab or charge in r²SCAN's bands. They aren't statistical, and leave out the method's own error."}, "search": ["the learned potential PET-MAD, with D3's dispersion, relaxed 30 placings of 3 pairs of endings, and has a work of separation of 2.35 J/m² for this one", "BaCu₂S₂ ends, before relaxing and in one cell of its face, in Cu, CuS at 0.7 Å, CuS at 1.6 Å, Cu at 2.3 Å", "WSi₂ ends, before relaxing and in one cell of its face, in WSi₂, WSi₂ at 2.3 Å"], "other_endings": ["in the same DFT with BaCu₂S₂ ending in BaS, Cu at 0.7 Å, CuS at 1.4 Å, CuS at 2.3 Å, which ranks 0.63 J/m² behind: electron barrier 1.52 eV, hole barrier 0.52 eV, dipole +1.48 eV and work of separation 1.49 J/m²", "in the same DFT with BaCu₂S₂ ending in BaS, BaS at 1.7 Å, Cu at 2.3 Å, CuS at 3.0 Å, which ranks 1.19 J/m² behind: electron barrier 1.34 eV, hole barrier 0.70 eV, dipole +1.87 eV and work of separation 0.96 J/m²"], "bonding": "shortest distance across 2.23 Å (Si–S, the film's atom first); contacts within 1.17 times their covalent radii and 0.7 Å of both atoms' shortest: Si–S 1.4 per nm² at 2.23 Å, Si–Cu 16.3 per nm² at 2.30–2.60 Å, W–S 4.1 per nm² at 2.52–2.79 Å, W–Cu 10.9 per nm² at 2.59–2.87 Å", "structure": {"cell_A": [[8.006, 0.0, 0.0], [0.0, 9.189, 0.0], [0.0, 0.0, 51.2]], "symbols": "S Ba Ba S Cu Cu S S Cu Cu S Ba Ba S Cu Cu S S Cu Cu S Ba Ba S Cu Cu S S Cu Cu S Ba Ba S Cu Cu S S Cu Cu S Ba Ba S Cu Cu S S Cu Cu S Ba Ba S Cu Cu S S Cu Cu S Ba Ba S Cu Cu S S Cu Cu S Ba Ba S Cu Cu S S Cu Cu S Ba Ba S Cu Cu S S Cu Cu S Ba Ba S Cu Cu S S Cu Cu W Si Si W Si Si W Si Si W Si Si W Si Si W Si Si W Si Si W Si Si W Si Si W Si Si W Si Si W Si Si W Si Si W Si Si W Si Si W Si Si W Si Si W Si Si W Si Si W Si Si W Si Si W Si Si W Si Si W Si Si", "substrate_atoms": 100, "positions_from_the_learned_potential_A": [[3.0, 9.13, 6.71], [1.0, 2.21, 6.83], [1.0, 7.1, 8.07], [3.01, 4.5, 8.21], [3.0, 0.51, 8.93], [1.0, 3.9, 9.53], [1.0, 1.52, 9.67], [3.0, 7.75, 10.4], [3.0, 5.36, 10.42], [1.0, 8.62, 11.19], [1.0, 4.8, 11.73], [3.0, 2.25, 11.85], [3.0, 6.8, 13.33], [1.0, 0.18, 13.43], [1.0, 4.08, 13.99], [3.0, 0.75, 14.7], [3.0, 3.15, 14.74], [1.0, 6.04, 15.57], [1.0, 8.44, 15.61], [3.0, 5.11, 16.32], [3.0, 9.01, 16.88], [1.0, 2.39, 16.98], [1.0, 6.98, 18.49], [3.0, 4.42, 18.59], [3.0, 0.51, 19.15], [1.0, 3.84, 19.86], [1.0, 1.44, 19.9], [3.0, 7.74, 20.73], [3.0, 5.35, 20.77], [1.0, 8.68, 21.48], [1.0, 4.77, 22.04], [3.0, 2.21, 22.14], [3.0, 6.8, 23.65], [1.0, 0.18, 23.75], [1.0, 4.08, 24.31], [3.0, 0.75, 25.02], [3.0, 3.15, 25.06], [1.0, 6.04, 25.89], [1.0, 8.44, 25.93], [3.02, 5.11, 26.68], [3.05, 9.01, 27.19], [0.97, 2.49, 27.3], [1.11, 6.95, 28.85], [2.94, 4.25, 29.02], [2.99, 0.62, 29.3], [0.14, 2.33, 31.38], [0.68, 0.85, 29.78], [3.37, 6.75, 31.0], [1.59, 4.31, 31.0], [1.98, 0.67, 31.53], [7.0, 9.13, 6.71], [5.0, 2.21, 6.83], [5.0, 7.1, 8.07], [7.01, 4.5, 8.21], [7.01, 0.51, 8.93], [5.0, 3.9, 9.53], [5.01, 1.52, 9.67], [7.01, 7.75, 10.4], [7.0, 5.36, 10.42], [5.01, 8.62, 11.19], [5.01, 4.8, 11.73], [7.01, 2.25, 11.85], [7.01, 6.8, 13.33], [5.0, 0.18, 13.43], [5.0, 4.08, 13.99], [7.01, 0.75, 14.7], [7.01, 3.15, 14.74], [5.0, 6.04, 15.57], [5.0, 8.44, 15.61], [7.01, 5.11, 16.32], [7.01, 9.01, 16.88], [5.0, 2.39, 16.98], [5.0, 6.98, 18.49], [7.01, 4.42, 18.59], [7.01, 0.51, 19.15], [5.0, 3.84, 19.86], [5.0, 1.44, 19.9], [7.01, 7.74, 20.73], [7.01, 5.35, 20.77], [5.0, 8.68, 21.48], [5.0, 4.77, 22.04], [7.01, 2.21, 22.14], [7.01, 6.8, 23.65], [5.0, 0.18, 23.75], [5.0, 4.08, 24.31], [7.01, 0.75, 25.02], [7.01, 3.15, 25.06], [5.0, 6.04, 25.89], [5.0, 8.44, 25.93], [7.0, 5.14, 26.57], [6.99, 9.03, 27.1], [5.05, 2.43, 27.44], [5.24, 6.97, 28.76], [6.99, 4.46, 28.8], [6.56, 0.39, 31.16], [4.14, 3.79, 31.08], [4.65, 1.51, 30.55], [7.27, 7.43, 31.28], [6.96, 4.43, 31.02], [4.14, 8.72, 31.52], [6.12, 7.62, 44.35], [7.47, 5.3, 44.49], [4.77, 0.76, 44.49], [4.12, 1.88, 42.17], [5.46, 8.76, 42.24], [6.78, 6.48, 42.24], [6.12, 7.62, 39.98], [7.46, 5.31, 39.98], [4.78, 0.74, 39.98], [4.12, 1.89, 37.74], [5.46, 8.76, 37.75], [6.78, 6.49, 37.75], [6.11, 7.61, 35.53], [7.46, 5.33, 35.5], [4.76, 0.78, 35.5], [4.07, 6.5, 33.35], [5.49, 8.79, 33.42], [6.71, 6.4, 33.18], [6.12, 3.03, 44.35], [7.47, 0.71, 44.49], [4.77, 5.35, 44.49], [4.12, 6.47, 42.17], [5.46, 4.17, 42.24], [6.78, 1.89, 42.24], [6.12, 3.03, 39.98], [7.46, 0.72, 39.98], [4.78, 5.34, 39.98], [4.12, 6.47, 37.75], [5.46, 4.16, 37.74], [6.78, 1.9, 37.74], [6.12, 3.04, 35.48], [7.46, 0.73, 35.49], [4.79, 5.32, 35.47], [4.11, 1.86, 33.25], [5.48, 4.17, 33.06], [6.76, 1.88, 33.26], [2.12, 0.73, 44.35], [3.47, 7.6, 44.49], [0.76, 3.06, 44.49], [0.12, 4.18, 42.17], [1.46, 1.87, 42.24], [2.78, 8.78, 42.24], [2.12, 0.73, 39.98], [3.46, 7.61, 39.98], [0.77, 3.04, 39.98], [0.11, 4.18, 37.74], [1.46, 1.87, 37.76], [2.78, 8.79, 37.76], [2.13, 0.75, 35.55], [3.47, 7.6, 35.54], [0.77, 3.07, 35.52], [0.11, 8.77, 33.35], [1.48, 1.93, 33.39], [2.67, 8.71, 33.41], [2.12, 5.32, 44.35], [3.47, 3.0, 44.49], [0.76, 7.65, 44.49], [0.12, 8.77, 42.17], [1.46, 6.47, 42.24], [2.78, 4.18, 42.24], [2.12, 5.32, 39.98], [3.46, 3.01, 39.98], [0.77, 7.64, 39.98], [0.12, 8.77, 37.74], [1.46, 6.46, 37.75], [2.78, 4.19, 37.75], [2.13, 5.32, 35.54], [3.46, 3.03, 35.45], [0.76, 7.64, 35.51], [0.16, 4.21, 33.33], [1.42, 6.44, 33.32], [2.77, 4.2, 33.18]], "relaxed_positions_A": [[3.0, 9.13, 6.71], [1.0, 2.21, 6.83], [1.0, 7.1, 8.07], [3.01, 4.5, 8.21], [3.0, 0.51, 8.93], [1.0, 3.9, 9.53], [1.0, 1.52, 9.67], [3.0, 7.75, 10.4], [3.0, 5.36, 10.42], [1.0, 8.62, 11.19], [1.0, 4.8, 11.73], [3.0, 2.25, 11.85], [3.0, 6.8, 13.33], [1.0, 0.18, 13.43], [1.0, 4.08, 13.99], [3.0, 0.75, 14.7], [3.0, 3.15, 14.74], [1.0, 6.04, 15.57], [1.0, 8.44, 15.61], [3.0, 5.11, 16.32], [3.0, 9.01, 16.88], [1.0, 2.39, 16.98], [1.0, 6.98, 18.49], [3.0, 4.42, 18.59], [3.0, 0.51, 19.15], [1.0, 3.84, 19.86], [1.0, 1.44, 19.9], [3.0, 7.74, 20.73], [3.0, 5.35, 20.77], [1.0, 8.68, 21.48], [1.0, 4.77, 22.04], [3.0, 2.21, 22.14], [3.0, 6.8, 23.65], [1.0, 0.18, 23.75], [1.0, 4.08, 24.31], [3.0, 0.75, 25.02], [3.0, 3.15, 25.06], [1.0, 6.04, 25.89], [1.0, 8.44, 25.93], [3.02, 5.09, 26.61], [3.03, 8.98, 27.19], [0.98, 2.49, 27.3], [1.07, 6.94, 28.81], [2.98, 4.27, 29.09], [2.99, 0.59, 29.3], [0.13, 2.29, 31.41], [0.66, 0.86, 29.77], [3.2, 6.86, 31.01], [1.6, 4.28, 30.99], [1.95, 0.58, 31.5], [7.0, 9.13, 6.71], [5.0, 2.21, 6.83], [5.0, 7.1, 8.07], [7.01, 4.5, 8.21], [7.01, 0.51, 8.93], [5.0, 3.9, 9.53], [5.01, 1.52, 9.67], [7.01, 7.75, 10.4], [7.0, 5.36, 10.42], [5.01, 8.62, 11.19], [5.01, 4.8, 11.73], [7.01, 2.25, 11.85], [7.01, 6.8, 13.33], [5.0, 0.18, 13.43], [5.0, 4.08, 13.99], [7.01, 0.75, 14.7], [7.01, 3.15, 14.74], [5.0, 6.04, 15.57], [5.0, 8.44, 15.61], [7.01, 5.11, 16.32], [7.01, 9.01, 16.88], [5.0, 2.39, 16.98], [5.0, 6.98, 18.49], [7.01, 4.42, 18.59], [7.01, 0.51, 19.15], [5.0, 3.84, 19.86], [5.0, 1.44, 19.9], [7.01, 7.74, 20.73], [7.01, 5.35, 20.77], [5.0, 8.68, 21.48], [5.0, 4.77, 22.04], [7.01, 2.21, 22.14], [7.01, 6.8, 23.65], [5.0, 0.18, 23.75], [5.0, 4.08, 24.31], [7.01, 0.75, 25.02], [7.01, 3.15, 25.06], [5.0, 6.04, 25.89], [5.0, 8.44, 25.93], [7.0, 5.1, 26.55], [6.99, 9.0, 27.11], [5.06, 2.4, 27.44], [5.18, 6.92, 28.8], [7.01, 4.46, 28.79], [6.54, 0.36, 31.19], [4.13, 3.78, 31.14], [4.66, 1.48, 30.55], [7.35, 7.44, 31.31], [7.01, 4.44, 31.0], [4.15, 8.74, 31.57], [6.12, 7.62, 44.39], [7.47, 5.3, 44.53], [4.77, 0.76, 44.53], [4.12, 1.88, 42.22], [5.46, 8.77, 42.28], [6.78, 6.48, 42.28], [6.12, 7.63, 40.02], [7.46, 5.32, 40.02], [4.78, 0.75, 40.02], [4.12, 1.89, 37.76], [5.46, 8.76, 37.76], [6.78, 6.49, 37.79], [6.11, 7.61, 35.53], [7.47, 5.32, 35.51], [4.77, 0.77, 35.51], [4.07, 6.48, 33.34], [5.51, 8.79, 33.42], [6.67, 6.38, 33.15], [6.12, 3.03, 44.39], [7.47, 0.71, 44.53], [4.77, 5.36, 44.53], [4.12, 6.48, 42.22], [5.46, 4.17, 42.28], [6.78, 1.89, 42.28], [6.12, 3.03, 40.02], [7.46, 0.72, 40.02], [4.78, 5.34, 40.02], [4.12, 6.47, 37.77], [5.46, 4.17, 37.77], [6.78, 1.9, 37.76], [6.11, 3.04, 35.48], [7.46, 0.73, 35.5], [4.79, 5.32, 35.49], [4.1, 1.87, 33.26], [5.5, 4.16, 33.1], [6.74, 1.87, 33.25], [2.12, 0.73, 44.39], [3.47, 7.6, 44.53], [0.76, 3.06, 44.53], [0.12, 4.18, 42.22], [1.46, 1.88, 42.28], [2.78, 8.78, 42.28], [2.12, 0.73, 40.02], [3.46, 7.61, 40.02], [0.77, 3.05, 40.02], [0.1, 4.18, 37.77], [1.45, 1.88, 37.78], [2.78, 8.78, 37.78], [2.13, 0.75, 35.55], [3.46, 7.59, 35.54], [0.77, 3.06, 35.52], [0.12, 8.79, 33.34], [1.51, 1.92, 33.35], [2.65, 8.7, 33.41], [2.12, 5.33, 44.39], [3.47, 3.01, 44.53], [0.76, 7.65, 44.53], [0.12, 8.78, 42.22], [1.46, 6.47, 42.28], [2.78, 4.19, 42.28], [2.12, 5.33, 40.02], [3.46, 3.02, 40.02], [0.77, 7.64, 40.02], [0.12, 8.78, 37.76], [1.46, 6.46, 37.77], [2.78, 4.19, 37.78], [2.12, 5.32, 35.55], [3.46, 3.04, 35.48], [0.75, 7.63, 35.53], [0.16, 4.2, 33.31], [1.44, 6.44, 33.32], [2.75, 4.2, 33.19]], "largest_force_eV_per_A": 0.042}, "notes_on_the_results": {"known_limit": "The crystals have begun to react or mix, which the values include, where atoms have lost at least half of their shortest bonds to their own crystal and are bonded to the other: 1 S of BaCu₂S₂ (from Cu to W) and 1 S of BaCu₂S₂ (from Cu to Si). Against measurements of liquid metals on crystals with a gap, this method's works of separation did worse than predicting no change. They are those of ideal, clean faces, and can be many times the measured ones, above all on diamond, SiC and nitrides. Where a line on other endings gives only their values, their warnings weren't printed. Such an ending may have a field, charge in its bands, next to no gap or rearranged atoms, as about half of those in a test of junctions did.", "warnings": ["Alone, the slab of BaCu₂S₂ has states deep in its gap, as a face that isn't fully reconstructed does. Its bare levels, the dipole and the work may therefore be far from a real surface's.", "The Fermi level has reached r²SCAN's own valence band, whose carriers hold it back, so the barriers are less sure. The edges are read just behind the relaxed atoms.", "The interface has rearranged, moving an atom of Cu in BaCu₂S₂ by 2.2 Å. The work includes that, and another search could end elsewhere."]}, "run_times": ["structure search with the learned potential PET-MAD and D3 (172 atoms): 343 s on 16 vCPUs (AMD EPYC).", "r²SCAN+rVV10 potentials and edges of a bulk crystal in our DFT code (20 atoms): 8 s on 16 vCPUs (AMD EPYC).", "HSE06 band edges of a bulk crystal in our DFT code (20 atoms): 9 s on 60 vCPUs (AMD EPYC).", "r²SCAN+rVV10 relaxation of a slab in our DFT code, 7 runs (72 to 172 atoms): 40 to 532 s each on 16 vCPUs (AMD EPYC, Intel Xeon).", "r²SCAN+rVV10 single point of a slab in our DFT code, 7 runs (72 to 172 atoms): 41 to 597 s each on 16 vCPUs (AMD EPYC)."]}